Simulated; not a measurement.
{"material": "P-3m1 SiTe₂(01-11) on I4/mmm SnF₄(001)", "family": "metals on semiconductors and insulators", "design": {"substrate": "SnF4", "film": "SiTe2", "fit": 1}, "method": "One abrupt interface between two stoichiometric slabs in vacuum, at 0 K, with the film strained to the substrate. Indices are on the axes of each space group's standard setting. Each crystal was relaxed beforehand in r²SCAN+rVV10 in VASP. The learned potential PET-MAD ranked its faces and endings, and with D3 chose the arrangement, and but for magnetic metals and some other magnets set the film's thinning and inner displacements and each slab's far face, which DFT holds as they are. r²SCAN+rVV10 in our DFT code (PAW, 480 eV, dipole correction) relaxed up to 6 Å on each side of the interface, and the same atoms of each slab alone, for up to three pairs of endings. The values are those of the pair with the highest work of separation less the cost of its two cuts, which is the potential's less what the bare slabs gain in DFT. Band edges are those of the unstrained bulk crystals in HSE06, plus any spin–orbit shift from r²SCAN in VASP, lined up by the atoms' potentials in each slab's middle, and followed to the interface along any field there.", "check_against_measurements": {"summary": "The barriers were compared with published measurements on 249 pairs, whatever face was measured and with a pair's two barriers related by its measured gap, and were 0.45 eV off for electrons and 0.53 for holes (root mean square), with the largest misses on wide gaps. Their differences between two substrates under one metal beat predicting none, though for electrons only narrowly without the gaps of over 5 eV, but those between two metals on one substrate didn't: they were 0.44 eV off against 0.38, though 70% of those measured at 0.2 eV or more had the right sign. The works were compared with those of 62 pairs, mostly from liquid drops on ceramics or glass and then raised by 28% (the median by which the solid metals' calculated surface energies exceed their liquids' measured surface tensions), and were 0.76 J/m² too high on average, most of all on nitrides, SiC and diamond, and their differences were worse than predicting none (1.04 against 0.54 J/m²). The dipole is unchecked. Where two metals' barriers were calculated to differ by 0.65 eV or more, the measured difference was typically a third of that, so a ranking of metals is the calculation's, and may not hold in real contacts. The 25 electron barriers that were calculated at 0.6 eV or less, with 1.5 eV or more for holes, were 0.5 eV too low on average. About a fifth of the library was added after this comparison: most of its magnets, ordered alloys and semimetals, every crystal of over 24 atoms, and those with Pr, Nd or a noble gas. Eleven electron barriers with those metals, seven of them Cr's, were then 0.77 eV off, or 0.43 without Cr on BN, which was 2.2 eV too low. Three more were stopped unfinished.", "properties": {"electron barrier": {"bar": "missed, with an error in a change of substrate of 0.63 eV, against a bar of 0.40 and 1.31 for predicting no change", "least_change_taken_as_resolved": "0.65 eV"}, "hole barrier": {"bar": "missed, with an error in a change of substrate of 0.80 eV, against a bar of 0.40 and 1.71 for predicting no change", "least_change_taken_as_resolved": "0.8 eV"}}, "failed": {"a barrier's change between two metals on one substrate": "an error of 0.44 eV, against a bar of 0.40 and 0.38 for predicting no change", "work of separation": "an error in a change of 1.04 J/m², against a bar of 0.45 and 0.54 for predicting no change"}}, "known_limit": "Against measurements of liquid metals on crystals with a gap, this method's works of separation did worse than predicting no change. They are those of ideal, clean faces, and can be many times the measured ones, above all on diamond, SiC and nitrides. Our DFT code often warns that a k-mesh, which is shifted off Γ, lacks the crystal's symmetry. For 107 bulk crystals with that warning, the HSE06 gaps were within 0.1 eV of VASP's. Its effect on the slabs is untested.", "warnings": ["Nothing tests how far the two crystals would react in time, or whether this interface could be grown. Other faces, endings or oxygen contents can give very different values."], "caution": "Some of these results are doubtful; see the notes after them.", "substrate": {"formula": "SnF4", "space_group": "I4/mmm", "lattice_lengths_A": [4.065, 4.065, 7.606], "face": "(001)", "cells_in_the_ending": 1, "outer_planes_before_relaxing": "F, SnF₂ at 1.9 Å", "on_the_relaxed_bare_face": "each element's outermost atom lies at a depth of 0.0 Å for F and 1.9 Å for Sn", "hse06_gap_eV": 5.54, "r2scan_rvv10_gap_without_spin_orbit_coupling_eV": 4.07, "spin_orbit_coupling_included": true, "bare_ionisation_energy_eV": 12.5, "bare_electron_affinity_eV": 6.96}, "film": {"formula": "SiTe2", "space_group": "P-3m1", "lattice_lengths_A": [3.786, 3.786, 6.783], "face": "(01-11)", "cells_in_the_ending": 1, "outer_planes_before_relaxing": "SiTe, Te at 0.6 Å, SiTe at 3.1 Å", "on_the_relaxed_bare_face": "each element's outermost atom lies at a depth of 0.0 Å for Te and 1.3 Å for Si", "note": "The lattice lengths are the unstrained crystal's, and the bare levels the strained film's.", "bare_work_function_eV": 4.72}, "fit": "5 cells of SiTe₂(01-11) on 8 of SnF₄(001), with [10-1-1] along [120], in 132.2 Å² and 260 atoms; the film is strained by −3.5% and −4.0% in the plane and +3.4% along its normal", "values": {"electron_barrier_eV": 0.08, "hole_barrier_eV": 5.46, "work_of_separation_J_per_m2": 0.22, "shortest_distance_across_A": 2.92, "interface_dipole_eV": -2.32}, "standard_errors": {"electron_barrier_eV": 0.2, "hole_barrier_eV": 0.2, "interface_dipole_eV": 0.2}, "definitions": {"electron_barrier_eV": "The substrate's conduction edge less the Fermi level.", "hole_barrier_eV": "The Fermi level less the substrate's valence edge.", "work_of_separation_J_per_m2": "The energy to part the interface into two relaxed slabs, with the film still strained.", "shortest_distance_across_A": "The shortest distance between an atom of the substrate and one of the film.", "interface_dipole_eV": "How far joining raises the film's levels against the substrate's, from where a common vacuum level puts them.", "standard_errors": "Rough allowances for tied endings, a field in a slab, charge in r²SCAN's bands or a semimetal's gap on the k-mesh. They aren't statistical, and leave out the method's own error."}, "search": ["the learned potential PET-MAD, with D3's dispersion, relaxed 32 placings, and has a work of separation of 0.41 J/m² for this one", "SnF₄ ends, before relaxing and in one cell of its face, in F, SnF₂ at 1.9 Å", "SiTe₂ ends, before relaxing and in one cell of its face, in SiTe, Te at 0.6 Å, SiTe at 3.1 Å"], "other_endings": [], "bonding": "shortest distance across 2.92 Å (Te–F, the film's atom first); contacts within 1.17 times their covalent radii and 0.7 Å of both atoms' shortest: none", "structure": {"cell_A": [[4.065, 8.129, 0.0], [-12.194, 8.129, 0.0], [0.0, 0.0, 46.08]], "symbols": "F Sn F F F F Sn F F F F Sn F F F F Sn F F F F Sn F F F F Sn F F F F Sn F F F F Sn F F F F Sn F F F F Sn F F F F Sn F F F F Sn F F F F Sn F F F F Sn F F F F Sn F F F F Sn F F F F Sn F F F F Sn F F F F Sn F F F F Sn F F F F Sn F F F F Sn F F F F Sn F F F F Sn F F F F Sn F F F F Sn F F F F Sn F F F F Sn F F F F Sn F F F F Sn F F F F Sn F F F F Sn F F F F Sn F F F F Sn F F F F Sn F F F F Sn F F F F Sn F F F F Sn F F F F Sn F F F F Sn F F F Te Si Te Te Si Te Te Si Te Te Si Te Te Si Te Te Si Te Te Si Te Te Si Te Te Si Te Te Si Te Te Si Te Te Si Te Te Si Te Te Si Te Te Si Te Te Si Te Te Si Te Te Si Te Te Si Te Te Si Te", "substrate_atoms": 200, "positions_from_the_learned_potential_A": [[-8.14, 8.13, 7.11], [-8.13, 8.13, 8.99], [-8.13, 10.16, 8.98], [-6.1, 8.13, 8.98], [-4.07, 12.2, 10.88], [-6.1, 10.16, 11.01], [-6.1, 10.16, 12.91], [-6.1, 8.13, 12.91], [-8.13, 10.16, 12.91], [-6.1, 10.16, 14.81], [-8.13, 8.13, 14.81], [-8.13, 8.13, 16.71], [-8.13, 10.16, 16.71], [-6.1, 8.13, 16.71], [-4.06, 12.19, 18.61], [-6.1, 10.16, 18.61], [-6.1, 10.16, 20.51], [-6.1, 8.13, 20.51], [-8.13, 10.16, 20.51], [-6.09, 10.15, 22.43], [-8.13, 8.07, 22.43], [-8.1, 8.12, 24.31], [-8.12, 10.16, 24.39], [-6.07, 8.12, 24.38], [-4.05, 12.18, 26.24], [-8.14, 12.19, 7.11], [-8.13, 12.19, 8.99], [-8.13, 14.22, 8.98], [-6.1, 12.19, 8.98], [-8.13, 8.13, 10.88], [-6.1, 14.23, 11.01], [-6.1, 14.23, 12.91], [-6.1, 12.19, 12.91], [-8.13, 14.23, 12.91], [-6.1, 14.23, 14.81], [-8.13, 12.19, 14.81], [-8.13, 12.19, 16.71], [-8.13, 14.23, 16.71], [-6.1, 12.19, 16.71], [-8.13, 8.13, 18.61], [-6.1, 14.23, 18.61], [-6.1, 14.23, 20.51], [-6.1, 12.19, 20.51], [-8.13, 14.23, 20.51], [-6.09, 14.22, 22.43], [-8.08, 12.22, 22.43], [-8.14, 12.19, 24.31], [-8.12, 14.23, 24.55], [-6.12, 12.19, 24.52], [-8.04, 8.15, 26.23], [-4.08, 4.07, 7.11], [-4.07, 4.06, 8.99], [-4.07, 6.09, 8.98], [-2.04, 4.06, 8.98], [-0.0, 8.13, 10.88], [-2.03, 6.1, 11.01], [-2.03, 6.1, 12.91], [-2.03, 4.06, 12.91], [-4.06, 6.1, 12.91], [-2.03, 6.1, 14.81], [-4.06, 4.06, 14.81], [-4.06, 4.06, 16.71], [-4.06, 6.1, 16.71], [-2.03, 4.06, 16.71], [-0.0, 8.13, 18.61], [-2.03, 6.1, 18.61], [-2.03, 6.1, 20.51], [-2.03, 4.06, 20.51], [-4.06, 6.1, 20.51], [-2.05, 6.08, 22.43], [-4.04, 4.06, 22.45], [-4.06, 4.06, 24.33], [-4.05, 6.09, 24.45], [-2.03, 4.05, 24.49], [-0.0, 8.18, 26.27], [-4.08, 8.13, 7.11], [-4.07, 8.13, 8.99], [-4.07, 10.16, 8.98], [-2.04, 8.13, 8.98], [-4.07, 4.07, 10.88], [-2.03, 10.16, 11.01], [-2.03, 10.16, 12.91], [-2.03, 8.13, 12.91], [-4.06, 10.16, 12.91], [-2.03, 10.16, 14.81], [-4.06, 8.13, 14.81], [-4.06, 8.13, 16.71], [-4.06, 10.16, 16.71], [-2.03, 8.13, 16.71], [-4.06, 4.06, 18.61], [-2.03, 10.16, 18.61], [-2.03, 10.16, 20.51], [-2.03, 8.13, 20.51], [-4.06, 10.16, 20.51], [-2.04, 10.17, 22.43], [-4.07, 8.11, 22.39], [-4.05, 8.12, 24.26], [-4.1, 10.15, 24.42], [-2.02, 8.12, 24.44], [-4.09, 4.07, 26.24], [-4.08, 12.19, 7.11], [-4.07, 12.19, 8.99], [-8.13, 6.09, 8.98], [-2.04, 12.19, 8.98], [-4.07, 8.13, 10.88], [-6.1, 6.1, 11.01], [-6.1, 6.1, 12.91], [-2.03, 12.19, 12.91], [-8.13, 6.1, 12.91], [-6.1, 6.1, 14.81], [-4.06, 12.19, 14.81], [-4.06, 12.19, 16.71], [-8.13, 6.1, 16.71], [-2.03, 12.19, 16.71], [-4.06, 8.13, 18.61], [-6.1, 6.1, 18.61], [-6.1, 6.1, 20.51], [-2.03, 12.19, 20.51], [-8.13, 6.1, 20.51], [-6.09, 6.09, 22.43], [-4.1, 12.19, 22.45], [-4.07, 12.18, 24.33], [-8.13, 6.08, 24.49], [-2.03, 12.18, 24.45], [-4.08, 8.13, 26.17], [4.05, 8.13, 7.11], [4.06, 8.13, 8.99], [-0.0, 2.03, 8.98], [-10.17, 8.13, 8.98], [-8.13, 12.2, 10.88], [-10.16, 10.16, 11.01], [-10.16, 10.16, 12.91], [-10.16, 8.13, 12.91], [0.0, 2.03, 12.91], [-10.16, 10.16, 14.81], [-12.19, 8.13, 14.81], [0.0, 0.0, 16.71], [0.0, 2.03, 16.71], [-10.16, 8.13, 16.71], [-8.13, 12.19, 18.61], [-10.16, 10.16, 18.61], [-10.16, 10.16, 20.51], [-10.16, 8.13, 20.51], [0.0, 2.03, 20.51], [-10.16, 10.17, 22.43], [-8.12, 16.21, 22.44], [-12.17, 8.15, 24.31], [-0.01, 2.06, 24.36], [-10.13, 8.11, 24.46], [-8.29, 12.08, 26.21], [-0.01, 4.07, 7.11], [-0.0, 4.06, 8.99], [-0.0, 6.09, 8.98], [2.03, 4.06, 8.98], [4.06, 8.13, 10.88], [2.03, 6.1, 11.01], [2.03, 6.1, 12.91], [2.03, 4.06, 12.91], [-0.0, 6.1, 12.91], [2.03, 6.1, 14.81], [0.0, 4.06, 14.81], [0.0, 4.06, 16.71], [-0.0, 6.1, 16.71], [2.03, 4.06, 16.71], [4.06, 8.13, 18.61], [2.03, 6.1, 18.61], [2.03, 6.1, 20.51], [2.03, 4.06, 20.51], [-0.0, 6.1, 20.51], [2.05, 6.1, 22.42], [-0.04, 4.13, 22.41], [-0.0, 4.09, 24.29], [-0.03, 6.11, 24.46], [2.03, 4.09, 24.3], [0.03, 0.18, 26.21], [-0.01, 8.13, 7.11], [-0.0, 8.13, 8.99], [-0.0, 10.16, 8.98], [2.03, 8.13, 8.98], [-0.0, 4.07, 10.88], [-2.03, 2.03, 11.01], [-2.03, 2.03, 12.91], [2.03, 8.13, 12.91], [0.0, 10.16, 12.91], [-2.03, 2.03, 14.81], [0.0, 8.13, 14.81], [0.0, 8.13, 16.71], [0.0, 10.16, 16.71], [2.03, 8.13, 16.71], [-0.0, 4.06, 18.61], [-2.03, 2.03, 18.61], [-2.03, 2.03, 20.51], [2.03, 8.13, 20.51], [0.0, 10.16, 20.51], [-2.03, 2.04, 22.43], [0.02, 8.14, 22.48], [0.02, 8.14, 24.36], [0.03, 10.17, 24.48], [2.05, 8.1, 24.45], [0.09, 4.06, 26.19], [-2.95, 6.28, 38.97], [-3.53, 3.96, 38.04], [-6.19, 4.67, 38.02], [-3.19, 4.14, 35.5], [-5.8, 4.87, 35.29], [-2.63, 10.52, 34.99], [-5.29, 5.13, 32.43], [-2.12, 10.77, 32.49], [-1.66, 4.97, 32.15], [-1.62, 10.52, 28.95], [-3.22, 8.59, 29.35], [-3.05, 6.28, 28.21], [-4.57, 9.53, 38.97], [-5.16, 7.21, 38.04], [-7.81, 7.93, 38.02], [-4.81, 7.39, 35.5], [-7.43, 8.13, 35.29], [-8.32, 5.64, 34.99], [-6.9, 8.47, 32.47], [-7.76, 5.98, 32.49], [-3.11, 8.3, 31.91], [-7.05, 6.01, 28.88], [-3.79, 11.74, 29.36], [-5.34, 9.87, 28.57], [-6.2, 12.78, 38.97], [-6.78, 10.46, 38.04], [-9.44, 11.18, 38.02], [-6.44, 10.65, 35.5], [-9.05, 11.38, 35.29], [-9.95, 8.9, 34.99], [-8.66, 11.66, 32.33], [-9.46, 9.19, 32.47], [-4.58, 11.67, 31.81], [-9.59, 9.6, 28.71], [-9.29, 7.13, 29.25], [-6.58, 13.78, 27.84], [-7.82, 16.04, 38.97], [-8.41, 13.72, 38.04], [1.13, 6.3, 38.02], [-8.07, 13.9, 35.5], [1.52, 6.5, 35.29], [0.62, 4.02, 34.99], [2.03, 6.73, 32.68], [1.0, 4.3, 32.3], [-6.1, 14.87, 31.68], [0.83, 4.98, 29.35], [0.18, 1.23, 29.43], [3.47, 6.94, 29.0], [-1.32, 3.03, 38.97], [2.16, 8.84, 38.04], [-0.5, 9.55, 38.02], [2.5, 9.02, 35.5], [-0.11, 9.75, 35.29], [-1.0, 7.27, 34.99], [0.37, 9.99, 32.51], [-0.51, 7.5, 32.26], [0.11, 1.72, 31.95], [0.35, 7.69, 29.76], [-1.64, 4.68, 29.6], [-1.83, 2.44, 28.44]], "relaxed_positions_A": [[-8.14, 8.13, 7.11], [-8.13, 8.13, 8.99], [-8.13, 10.16, 8.98], [-6.1, 8.13, 8.98], [-4.07, 12.2, 10.88], [-6.1, 10.16, 11.01], [-6.1, 10.16, 12.91], [-6.1, 8.13, 12.91], [-8.13, 10.16, 12.91], [-6.1, 10.16, 14.81], [-8.13, 8.13, 14.81], [-8.13, 8.13, 16.71], [-8.13, 10.16, 16.71], [-6.1, 8.13, 16.71], [-4.06, 12.19, 18.61], [-6.1, 10.16, 18.61], [-6.1, 10.16, 20.51], [-6.1, 8.13, 20.51], [-8.13, 10.16, 20.51], [-6.08, 10.17, 22.41], [-8.14, 8.1, 22.43], [-8.12, 8.13, 24.31], [-8.13, 10.16, 24.36], [-6.09, 8.12, 24.32], [-4.08, 12.18, 26.24], [-8.14, 12.19, 7.11], [-8.13, 12.19, 8.99], [-8.13, 14.22, 8.98], [-6.1, 12.19, 8.98], [-8.13, 8.13, 10.88], [-6.1, 14.23, 11.01], [-6.1, 14.23, 12.91], [-6.1, 12.19, 12.91], [-8.13, 14.23, 12.91], [-6.1, 14.23, 14.81], [-8.13, 12.19, 14.81], [-8.13, 12.19, 16.71], [-8.13, 14.23, 16.71], [-6.1, 12.19, 16.71], [-8.13, 8.13, 18.61], [-6.1, 14.23, 18.61], [-6.1, 14.23, 20.51], [-6.1, 12.19, 20.51], [-8.13, 14.23, 20.51], [-6.11, 14.22, 22.42], [-8.11, 12.23, 22.41], [-8.16, 12.2, 24.29], [-8.14, 14.24, 24.48], [-6.14, 12.2, 24.48], [-8.02, 8.17, 26.21], [-4.08, 4.07, 7.11], [-4.07, 4.06, 8.99], [-4.07, 6.09, 8.98], [-2.04, 4.06, 8.98], [-0.0, 8.13, 10.88], [-2.03, 6.1, 11.01], [-2.03, 6.1, 12.91], [-2.03, 4.06, 12.91], [-4.06, 6.1, 12.91], [-2.03, 6.1, 14.81], [-4.06, 4.06, 14.81], [-4.06, 4.06, 16.71], [-4.06, 6.1, 16.71], [-2.03, 4.06, 16.71], [0.0, 8.13, 18.61], [-2.03, 6.1, 18.61], [-2.03, 6.1, 20.51], [-2.03, 4.06, 20.51], [-4.06, 6.1, 20.51], [-2.05, 6.11, 22.41], [-4.06, 4.05, 22.45], [-4.08, 4.07, 24.33], [-4.06, 6.1, 24.4], [-2.05, 4.08, 24.46], [0.03, 8.15, 26.25], [-4.08, 8.13, 7.11], [-4.07, 8.13, 8.99], [-4.07, 10.16, 8.98], [-2.04, 8.13, 8.98], [-4.07, 4.07, 10.88], [-2.03, 10.16, 11.01], [-2.03, 10.16, 12.91], [-2.03, 8.13, 12.91], [-4.06, 10.16, 12.91], [-2.03, 10.16, 14.81], [-4.06, 8.13, 14.81], [-4.06, 8.13, 16.71], [-4.06, 10.16, 16.71], [-2.03, 8.13, 16.71], [-4.06, 4.06, 18.61], [-2.03, 10.16, 18.61], [-2.03, 10.16, 20.51], [-2.03, 8.13, 20.51], [-4.06, 10.16, 20.51], [-2.03, 10.17, 22.41], [-4.04, 8.13, 22.38], [-4.06, 8.13, 24.27], [-4.08, 10.16, 24.4], [-2.03, 8.15, 24.44], [-4.11, 4.06, 26.24], [-4.08, 12.19, 7.11], [-4.07, 12.19, 8.99], [-8.13, 6.09, 8.98], [-2.04, 12.19, 8.98], [-4.07, 8.13, 10.88], [-6.1, 6.1, 11.01], [-6.1, 6.1, 12.91], [-2.03, 12.19, 12.91], [-8.13, 6.1, 12.91], [-6.1, 6.1, 14.81], [-4.06, 12.19, 14.81], [-4.06, 12.19, 16.71], [-8.13, 6.1, 16.71], [-2.03, 12.19, 16.71], [-4.06, 8.13, 18.61], [-6.1, 6.1, 18.61], [-6.1, 6.1, 20.51], [-2.03, 12.19, 20.51], [-8.13, 6.1, 20.51], [-6.09, 6.1, 22.41], [-4.1, 12.21, 22.45], [-4.09, 12.2, 24.33], [-8.15, 6.1, 24.43], [-2.05, 12.2, 24.41], [-4.11, 8.12, 26.17], [4.05, 8.13, 7.11], [4.06, 8.13, 8.99], [-0.0, 2.03, 8.98], [-10.17, 8.13, 8.98], [-8.13, 12.2, 10.88], [-10.16, 10.16, 11.01], [-10.16, 10.16, 12.91], [-10.16, 8.13, 12.91], [0.0, 2.03, 12.91], [-10.16, 10.16, 14.81], [-12.19, 8.13, 14.81], [0.0, 0.0, 16.71], [0.0, 2.03, 16.71], [-10.16, 8.13, 16.71], [-8.13, 12.19, 18.61], [-10.16, 10.16, 18.61], [-10.16, 10.16, 20.51], [-10.16, 8.13, 20.51], [0.0, 2.03, 20.51], [-10.17, 10.17, 22.41], [-8.12, 16.22, 22.41], [-12.18, 8.15, 24.3], [-0.01, 2.06, 24.3], [-10.15, 8.13, 24.43], [-8.32, 12.08, 26.19], [-0.01, 4.07, 7.11], [-0.0, 4.06, 8.99], [-0.0, 6.09, 8.98], [2.03, 4.06, 8.98], [4.06, 8.13, 10.88], [2.03, 6.1, 11.01], [2.03, 6.1, 12.91], [2.03, 4.06, 12.91], [0.0, 6.1, 12.91], [2.03, 6.1, 14.81], [0.0, 4.06, 14.81], [0.0, 4.06, 16.71], [0.0, 6.1, 16.71], [2.03, 4.06, 16.71], [4.06, 8.13, 18.61], [2.03, 6.1, 18.61], [2.03, 6.1, 20.51], [2.03, 4.06, 20.51], [0.0, 6.1, 20.51], [2.04, 6.1, 22.41], [-0.05, 4.11, 22.41], [-0.02, 4.08, 24.3], [-0.03, 6.11, 24.43], [2.01, 4.1, 24.28], [0.0, 0.22, 26.18], [-0.01, 8.13, 7.11], [-0.0, 8.13, 8.99], [-0.0, 10.16, 8.98], [2.03, 8.13, 8.98], [-0.0, 4.07, 10.88], [-2.03, 2.03, 11.01], [-2.03, 2.03, 12.91], [2.03, 8.13, 12.91], [0.0, 10.16, 12.91], [-2.03, 2.03, 14.81], [0.0, 8.13, 14.81], [0.0, 8.13, 16.71], [0.0, 10.16, 16.71], [2.03, 8.13, 16.71], [0.0, 4.06, 18.61], [-2.03, 2.03, 18.61], [-2.03, 2.03, 20.51], [2.03, 8.13, 20.51], [0.0, 10.16, 20.51], [-2.05, 2.02, 22.41], [-0.0, 8.14, 22.47], [0.01, 8.14, 24.35], [0.01, 10.17, 24.43], [2.04, 8.12, 24.41], [0.09, 4.06, 26.19], [-2.87, 6.29, 39.03], [-3.45, 3.97, 38.1], [-6.11, 4.68, 38.09], [-3.11, 4.15, 35.57], [-5.72, 4.88, 35.36], [-2.55, 10.53, 35.05], [-5.28, 5.12, 32.54], [-2.13, 10.78, 32.5], [-1.59, 5.0, 32.16], [-1.55, 10.52, 29.0], [-3.19, 8.59, 29.38], [-3.01, 6.31, 28.23], [-4.49, 9.54, 39.03], [-5.08, 7.22, 38.1], [-7.73, 7.93, 38.09], [-4.73, 7.4, 35.57], [-7.35, 8.13, 35.36], [-8.24, 5.65, 35.05], [-6.9, 8.43, 32.54], [-7.75, 5.95, 32.52], [-3.09, 8.27, 31.92], [-7.05, 6.03, 28.9], [-3.76, 11.74, 29.38], [-5.26, 9.84, 28.51], [-6.12, 12.79, 39.03], [-6.7, 10.47, 38.1], [-9.36, 11.19, 38.09], [-6.36, 10.65, 35.57], [-8.97, 11.39, 35.36], [-9.87, 8.9, 35.05], [-8.61, 11.61, 32.46], [-9.44, 9.15, 32.49], [-4.62, 11.68, 31.77], [-9.57, 9.55, 28.69], [-9.32, 7.08, 29.28], [-6.58, 13.84, 27.74], [-7.74, 16.04, 39.03], [-8.33, 13.72, 38.1], [1.21, 6.31, 38.09], [-7.99, 13.91, 35.57], [1.6, 6.51, 35.36], [0.7, 4.03, 35.05], [2.05, 6.73, 32.74], [1.07, 4.29, 32.36], [-6.17, 14.83, 31.65], [0.91, 4.98, 29.34], [0.2, 1.24, 29.43], [3.42, 7.0, 28.89], [-1.24, 3.04, 39.03], [2.24, 8.85, 38.1], [-0.42, 9.56, 38.09], [2.58, 9.03, 35.57], [-0.03, 9.76, 35.36], [-0.92, 7.28, 35.05], [0.38, 10.0, 32.59], [-0.45, 7.52, 32.31], [0.11, 1.73, 31.93], [0.37, 7.7, 29.76], [-1.58, 4.72, 29.61], [-1.81, 2.48, 28.42]], "largest_force_eV_per_A": 0.153}, "notes_on_the_results": {"warnings": ["The Fermi level has reached r²SCAN's own conduction band, whose carriers hold it back, so the barriers are less sure. The edges are read just behind the relaxed atoms.", "The joined cell has rearranged, moving an atom of Te in SiTe₂ by 1.7 Å, and another search could end elsewhere.", "Alone, the slab of SiTe₂ has rearranged, moving an atom of Te by 1.3 Å, much as in the joined cell. Its bare levels are that slab's, and the work is measured against it."]}, "run_times": ["structure search with the learned potential PET-MAD and D3 (260 atoms): 1,524 s on 16 vCPUs (AMD EPYC).", "r²SCAN+rVV10 potentials and edges of a bulk crystal in our DFT code (5 atoms): 5 s on 16 vCPUs (AMD EPYC).", "HSE06 band edges of a bulk crystal in our DFT code (5 atoms): 6 s on 16 vCPUs (AMD EPYC).", "r²SCAN+rVV10 relaxation of a slab in our DFT code, 3 runs (60 to 260 atoms): 138 to 2,093 s each on 16 vCPUs (Intel Xeon).", "r²SCAN+rVV10 single point of a slab in our DFT code (260 atoms): 343 s on 60 vCPUs (Intel Xeon).", "r²SCAN+rVV10 single point of a slab in our DFT code, 2 runs (60 to 200 atoms): 58 to 328 s each on 16 vCPUs (Intel Xeon)."]}